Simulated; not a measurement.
{"material": "P6/mmm YCu₅(0001) on F-43m ZnTe(110)", "family": "metals on semiconductors and insulators", "design": {"substrate": "ZnTe", "film": "YCu5", "fit": 1}, "method": "One abrupt interface between two stoichiometric slabs in vacuum, at 0 K, with the film strained to the substrate. Indices are on the axes of each space group's standard setting. Each crystal was relaxed beforehand in r²SCAN+rVV10 in VASP. The learned potential PET-MAD ranked its faces and endings, and with D3 chose the arrangement, and but for magnetic metals and some other magnets set the film's thinning and inner displacements and each slab's far face, which DFT holds as they are. r²SCAN+rVV10 in our DFT code (PAW, 480 eV, dipole correction) relaxed up to 6 Å on each side of the interface, and the same atoms of each slab alone, for up to three pairs of endings. The values are those of the pair with the highest work of separation less the cost of its two cuts, which is the potential's less what the bare slabs gain in DFT. Band edges are those of the unstrained bulk crystals in HSE06, plus any spin–orbit shift from r²SCAN in VASP, lined up by the atoms' potentials in each slab's middle, and followed to the interface along any field there.", "check_against_measurements": {"summary": "The barriers were compared with published measurements on 249 pairs, whatever face was measured and with a pair's two barriers related by its measured gap, and were 0.45 eV off for electrons and 0.53 for holes (root mean square), with the largest misses on wide gaps. Their differences between two substrates under one metal beat predicting none, though for electrons only narrowly without the gaps of over 5 eV, but those between two metals on one substrate didn't: they were 0.44 eV off against 0.38, though 70% of those measured at 0.2 eV or more had the right sign. The works were compared with those of 62 pairs, mostly from liquid drops on ceramics or glass and then raised by 28% (the median by which the solid metals' calculated surface energies exceed their liquids' measured surface tensions), and were 0.76 J/m² too high on average, most of all on nitrides, SiC and diamond, and their differences were worse than predicting none (1.04 against 0.54 J/m²). The dipole is unchecked. Where two metals' barriers were calculated to differ by 0.65 eV or more, the measured difference was typically a third of that, so a ranking of metals is the calculation's, and may not hold in real contacts. The 25 electron barriers that were calculated at 0.6 eV or less, with 1.5 eV or more for holes, were 0.5 eV too low on average. About a fifth of the library was added after this comparison: most of its magnets, ordered alloys and semimetals, every crystal of over 24 atoms, and those with Pr, Nd or a noble gas. Eleven electron barriers with those metals, seven of them Cr's, were then 0.77 eV off, or 0.43 without Cr on BN, which was 2.2 eV too low. Three more were stopped unfinished.", "properties": {"electron barrier": {"bar": "missed, with an error in a change of substrate of 0.63 eV, against a bar of 0.40 and 1.31 for predicting no change", "least_change_taken_as_resolved": "0.65 eV"}, "hole barrier": {"bar": "missed, with an error in a change of substrate of 0.80 eV, against a bar of 0.40 and 1.71 for predicting no change", "least_change_taken_as_resolved": "0.8 eV"}}, "failed": {"a barrier's change between two metals on one substrate": "an error of 0.44 eV, against a bar of 0.40 and 0.38 for predicting no change", "work of separation": "an error in a change of 1.04 J/m², against a bar of 0.45 and 0.54 for predicting no change"}}, "known_limit": "Against measurements of liquid metals on crystals with a gap, this method's works of separation did worse than predicting no change. They are those of ideal, clean faces, and can be many times the measured ones, above all on diamond, SiC and nitrides. Our DFT code often warns that a k-mesh, which is shifted off Γ, lacks the crystal's symmetry. For 107 bulk crystals with that warning, the HSE06 gaps were within 0.1 eV of VASP's. Its effect on the slabs is untested.", "warnings": ["Nothing tests how far the two crystals would react in time, or whether this interface could be grown. Other faces, endings or oxygen contents can give very different values."], "caution": "Some of these results are doubtful; see the notes after them.", "substrate": {"formula": "ZnTe", "space_group": "F-43m", "lattice_lengths_A": [6.085, 6.085, 6.085], "face": "(110)", "cells_in_the_ending": 1, "outer_planes_before_relaxing": "ZnTe, ZnTe at 2.2 Å", "on_the_relaxed_bare_face": "each element's outermost atom lies at a depth of 0.0 Å for Te and 0.7 Å for Zn", "hse06_gap_eV": 2.03, "r2scan_rvv10_gap_without_spin_orbit_coupling_eV": 1.83, "spin_orbit_coupling_included": true, "bare_ionisation_energy_eV": 5.37, "bare_electron_affinity_eV": 3.34}, "film": {"formula": "YCu5", "space_group": "P6/mmm", "lattice_lengths_A": [4.995, 4.995, 4.01], "face": "(0001)", "cells_in_the_ending": 1, "outer_planes_before_relaxing": "YCu₂, Cu₃ at 2.0 Å", "on_the_relaxed_bare_face": "each element's outermost atom lies at a depth of 0.0 Å for Cu and 0.2 Å for Y", "note": "The lattice lengths are the unstrained crystal's, and the bare levels the strained film's.", "bare_work_function_eV": 4.18}, "fit": "5 cells of YCu₅(0001) on 4 of ZnTe(110), with [1-100] along [1-10], in 104.7 Å² and 162 atoms; the film is strained by −0.5% and −2.5% in the plane and +1.4% along its normal", "values": {"electron_barrier_eV": 0.84, "hole_barrier_eV": 1.2, "work_of_separation_J_per_m2": 1.4, "shortest_distance_across_A": 2.4, "interface_dipole_eV": 0.01}, "standard_errors": {}, "definitions": {"electron_barrier_eV": "The substrate's conduction edge less the Fermi level.", "hole_barrier_eV": "The Fermi level less the substrate's valence edge.", "work_of_separation_J_per_m2": "The energy to part the interface into two relaxed slabs, with the film still strained.", "shortest_distance_across_A": "The shortest distance between an atom of the substrate and one of the film.", "interface_dipole_eV": "How far joining raises the film's levels against the substrate's, from where a common vacuum level puts them."}, "search": ["the learned potential PET-MAD, with D3's dispersion, relaxed 32 placings of 2 pairs of endings, and has a work of separation of 1.67 J/m² for this one", "ZnTe ends, before relaxing and in one cell of its face, in ZnTe, ZnTe at 2.2 Å", "YCu₅ ends, before relaxing and in one cell of its face, in YCu₂, Cu₃ at 2.0 Å"], "other_endings": ["in the same DFT with YCu₅ ending in Cu₃, YCu₂ at 2.0 Å, which ranks 0.07 J/m² behind: electron barrier 1.08 eV, hole barrier 0.96 eV, dipole +0.22 eV and work of separation 1.35 J/m², with a bare work function of 4.63 eV for YCu₅ and Cu–Zn nearest across (its joined cell's furthest atom, of Zn, moved 1.77 Å; less sure, for a rearranged joined cell)"], "bonding": "shortest distance across 2.40 Å (Cu–Zn, the film's atom first); contacts within 1.17 times their covalent radii and 0.7 Å of both atoms' shortest: Cu–Zn 7.6 per nm² at 2.40–2.47 Å, Cu–Te 7.6 per nm² at 2.55–2.88 Å, Y–Zn 2.9 per nm² at 3.00–3.07 Å, Y–Te 1.9 per nm² at 3.24 Å", "structure": {"cell_A": [[-8.606, 0.0, 0.0], [-4.303, -12.171, 0.0], [0.0, 0.0, 43.2]], "symbols": "Zn Te Zn Te Zn Te Zn Te Zn Te Zn Te Zn Te Zn Te Zn Te Zn Te Zn Te Zn Te Zn Te Zn Te Zn Te Zn Te Zn Te Zn Te Zn Te Zn Te Zn Te Zn Te Zn Te Zn Te Zn Te Zn Te Zn Te Zn Te Zn Te Zn Te Zn Te Zn Te Zn Te Zn Te Zn Te Zn Te Cu Cu Cu Y Cu Cu Cu Cu Cu Y Cu Cu Cu Cu Cu Y Cu Cu Cu Cu Cu Y Cu Cu Cu Cu Cu Y Cu Cu Cu Cu Cu Y Cu Cu Cu Cu Cu Y Cu Cu Cu Cu Cu Y Cu Cu Cu Cu Cu Y Cu Cu Cu Cu Cu Y Cu Cu Cu Cu Cu Y Cu Cu Cu Cu Cu Y Cu Cu Cu Cu Cu Y Cu Cu Cu Cu Cu Y Cu Cu Cu Cu Cu Y Cu Cu", "substrate_atoms": 72, "positions_from_the_learned_potential_A": [[-8.61, -6.55, 7.5], [-6.46, -1.69, 6.77], [-6.46, -3.03, 9.03], [-8.61, -4.56, 9.14], [-8.61, -0.01, 11.28], [-6.45, -1.54, 11.24], [-6.45, -3.04, 13.4], [-8.61, -4.56, 13.4], [-8.61, -6.09, 15.56], [-6.45, -1.52, 15.56], [-6.45, -3.04, 17.71], [-8.61, -4.56, 17.71], [-8.6, -6.02, 19.89], [-6.46, -1.57, 19.88], [-6.51, -3.02, 22.08], [-8.6, -4.64, 22.18], [-8.61, -6.03, 24.45], [-6.54, -1.37, 24.19], [-4.31, -6.55, 7.5], [-2.15, -1.69, 6.77], [-2.15, -3.03, 9.03], [-4.31, -4.56, 9.14], [-4.3, -0.01, 11.28], [-2.15, -1.54, 11.24], [-2.15, -3.04, 13.4], [-4.3, -4.56, 13.4], [-4.3, -6.09, 15.56], [-2.15, -1.52, 15.56], [-2.15, -3.04, 17.71], [-4.3, -4.56, 17.71], [-4.3, -6.08, 19.84], [-2.16, -1.57, 19.88], [-2.08, -3.01, 22.08], [-4.3, -4.45, 21.96], [-4.33, -4.96, 24.48], [-2.06, -1.37, 24.19], [-4.31, -0.47, 7.5], [-6.46, -7.77, 6.77], [-6.46, -9.11, 9.03], [-8.61, -10.64, 9.14], [-8.61, -6.1, 11.28], [-6.45, -7.62, 11.24], [-6.45, -9.13, 13.4], [-8.61, -10.65, 13.4], [-4.3, 0.0, 15.56], [-6.45, -7.61, 15.56], [-6.45, -9.13, 17.71], [-8.61, -10.65, 17.71], [-4.31, -0.05, 19.81], [-6.47, -7.55, 19.84], [-6.44, -9.23, 21.8], [-8.6, -10.7, 21.95], [-8.61, -11.88, 24.27], [-6.39, -7.99, 24.2], [-8.61, -0.47, 7.5], [-10.76, -7.77, 6.77], [-10.76, -9.11, 9.03], [-4.31, -10.64, 9.14], [-4.3, -6.1, 11.28], [-10.76, -7.62, 11.24], [-10.76, -9.13, 13.4], [-4.3, -10.65, 13.4], [0.0, 0.0, 15.56], [-10.76, -7.61, 15.56], [-10.76, -9.13, 17.71], [-4.3, -10.65, 17.71], [-8.62, -0.13, 19.72], [-10.74, -7.54, 19.84], [-10.75, -9.22, 21.8], [-4.29, -10.71, 21.85], [-4.34, -10.04, 24.35], [-10.83, -8.02, 24.21], [-2.16, -3.46, 36.43], [-8.61, -11.99, 36.41], [-2.16, -1.03, 36.43], [-4.3, -11.98, 34.54], [-7.16, -11.98, 34.45], [-1.45, -2.24, 34.45], [-2.15, -3.46, 32.44], [-8.61, -11.98, 32.45], [-2.15, -1.03, 32.44], [-4.3, -11.95, 30.43], [-7.15, -11.97, 30.41], [-1.43, -2.23, 30.43], [-2.23, -3.43, 28.46], [-8.61, -12.0, 28.4], [-2.17, -1.01, 28.36], [-8.61, -0.03, 26.39], [-7.27, -11.82, 26.31], [-1.47, -2.44, 26.41], [-6.46, -5.89, 36.43], [-8.61, -2.25, 36.41], [-6.46, -3.46, 36.43], [-4.3, -2.25, 34.54], [-7.16, -2.25, 34.45], [-5.75, -4.68, 34.45], [-6.46, -5.9, 32.44], [-8.61, -2.25, 32.45], [-6.46, -3.46, 32.44], [-4.3, -2.22, 30.47], [-7.18, -2.22, 30.42], [-5.76, -4.67, 30.45], [-6.4, -5.94, 28.47], [-8.6, -2.15, 28.43], [-6.38, -3.43, 28.46], [-4.31, -2.23, 26.35], [-7.14, -2.44, 26.4], [-5.76, -4.71, 26.42], [-6.46, -10.76, 36.43], [-8.61, -7.12, 36.41], [-6.46, -8.33, 36.43], [-4.3, -7.11, 34.54], [-7.16, -7.11, 34.45], [-5.75, -9.55, 34.45], [-6.46, -10.77, 32.44], [-8.61, -7.11, 32.45], [-6.46, -8.33, 32.44], [-4.31, -7.12, 30.47], [-7.17, -7.14, 30.42], [-5.77, -9.54, 30.39], [-6.46, -10.77, 28.35], [-8.61, -7.19, 28.43], [-6.47, -8.35, 28.3], [-4.31, -7.21, 26.48], [-7.25, -6.83, 26.36], [-5.73, -9.73, 26.28], [-10.76, -8.33, 36.43], [-4.31, -4.68, 36.41], [-2.16, -5.9, 36.43], [-8.61, -4.68, 34.54], [-2.85, -4.68, 34.45], [-10.05, -7.11, 34.45], [-10.76, -8.33, 32.44], [-4.3, -4.68, 32.45], [-2.15, -5.9, 32.44], [-8.61, -4.69, 30.68], [-2.85, -4.68, 30.45], [-10.05, -7.15, 30.42], [-10.75, -8.35, 28.3], [-4.31, -4.68, 28.47], [-2.22, -5.94, 28.46], [-8.61, -4.62, 27.14], [-2.86, -4.71, 26.41], [-9.96, -6.82, 26.35], [-6.46, -1.03, 36.43], [-4.31, -9.55, 36.41], [-10.76, -10.77, 36.43], [-8.61, -9.55, 34.54], [-11.46, -9.55, 34.45], [-10.05, -11.98, 34.45], [-6.46, -1.03, 32.44], [-4.3, -9.55, 32.45], [-10.76, -10.77, 32.44], [-8.61, -9.57, 30.43], [-11.45, -9.54, 30.39], [-10.07, -11.97, 30.41], [-6.43, -1.01, 28.36], [-4.3, -9.55, 28.37], [-10.76, -10.77, 28.34], [-8.62, -9.35, 26.22], [-11.51, -9.74, 26.26], [-9.94, -11.82, 26.32]], "relaxed_positions_A": [[-8.61, -6.55, 7.5], [-6.46, -1.69, 6.77], [-6.46, -3.03, 9.03], [-8.61, -4.56, 9.14], [-8.61, -0.01, 11.28], [-6.45, -1.54, 11.24], [-6.45, -3.04, 13.4], [-8.61, -4.56, 13.4], [-8.61, -6.09, 15.56], [-6.45, -1.52, 15.56], [-6.45, -3.04, 17.71], [-8.61, -4.56, 17.71], [-8.61, -6.0, 19.93], [-6.46, -1.58, 19.88], [-6.51, -3.03, 22.11], [-8.61, -4.65, 22.22], [-8.62, -6.08, 24.48], [-6.55, -1.34, 24.16], [-4.31, -6.55, 7.5], [-2.15, -1.69, 6.77], [-2.15, -3.03, 9.03], [-4.31, -4.56, 9.14], [-4.3, -0.01, 11.28], [-2.15, -1.54, 11.24], [-2.15, -3.04, 13.4], [-4.3, -4.56, 13.4], [-4.3, -6.09, 15.56], [-2.15, -1.52, 15.56], [-2.15, -3.04, 17.71], [-4.3, -4.56, 17.71], [-4.3, -6.1, 19.85], [-2.15, -1.58, 19.88], [-2.09, -3.03, 22.11], [-4.3, -4.48, 21.95], [-4.31, -4.96, 24.48], [-2.05, -1.34, 24.16], [-4.31, -0.47, 7.5], [-6.46, -7.77, 6.77], [-6.46, -9.11, 9.03], [-8.61, -10.64, 9.14], [-8.61, -6.1, 11.28], [-6.45, -7.62, 11.24], [-6.45, -9.13, 13.4], [-8.61, -10.65, 13.4], [-4.3, 0.0, 15.56], [-6.45, -7.61, 15.56], [-6.45, -9.13, 17.71], [-8.61, -10.65, 17.71], [-4.3, -0.06, 19.83], [-6.48, -7.55, 19.82], [-6.44, -9.24, 21.79], [-8.61, -10.7, 21.95], [-8.6, -11.92, 24.27], [-6.4, -7.98, 24.17], [-8.61, -0.47, 7.5], [-10.76, -7.77, 6.77], [-10.76, -9.11, 9.03], [-4.31, -10.64, 9.14], [-4.3, -6.1, 11.28], [-10.76, -7.62, 11.24], [-10.76, -9.13, 13.4], [-4.3, -10.65, 13.4], [0.0, 0.0, 15.56], [-10.76, -7.61, 15.56], [-10.76, -9.13, 17.71], [-4.3, -10.65, 17.71], [-8.61, -0.13, 19.74], [-10.73, -7.55, 19.82], [-10.77, -9.24, 21.79], [-4.3, -10.72, 21.87], [-4.32, -9.97, 24.37], [-10.82, -7.98, 24.17], [-2.16, -3.44, 36.47], [-8.61, -11.97, 36.45], [-2.16, -1.01, 36.47], [-4.3, -11.97, 34.58], [-7.16, -11.97, 34.49], [-1.45, -2.23, 34.49], [-2.15, -3.45, 32.48], [-8.61, -11.97, 32.49], [-2.15, -1.01, 32.48], [-4.31, -11.96, 30.5], [-7.15, -11.96, 30.43], [-1.44, -2.22, 30.44], [-2.25, -3.41, 28.46], [-8.61, -11.99, 28.41], [-2.18, -1.0, 28.35], [-8.61, 0.02, 26.45], [-7.25, -11.82, 26.32], [-1.45, -2.43, 26.38], [-6.46, -5.88, 36.47], [-8.61, -2.23, 36.45], [-6.46, -3.45, 36.47], [-4.3, -2.23, 34.58], [-7.16, -2.23, 34.49], [-5.75, -4.66, 34.49], [-6.46, -5.88, 32.48], [-8.61, -2.23, 32.49], [-6.45, -3.45, 32.48], [-4.31, -2.21, 30.46], [-7.18, -2.23, 30.44], [-5.76, -4.66, 30.47], [-6.38, -5.93, 28.48], [-8.61, -2.13, 28.43], [-6.36, -3.41, 28.45], [-4.3, -2.22, 26.38], [-7.16, -2.43, 26.38], [-5.79, -4.69, 26.4], [-6.46, -10.75, 36.47], [-8.61, -7.1, 36.45], [-6.46, -8.31, 36.47], [-4.3, -7.1, 34.58], [-7.16, -7.1, 34.49], [-5.75, -9.53, 34.49], [-6.46, -10.75, 32.48], [-8.61, -7.1, 32.49], [-6.45, -8.32, 32.48], [-4.3, -7.11, 30.51], [-7.16, -7.12, 30.44], [-5.75, -9.53, 30.41], [-6.46, -10.75, 28.37], [-8.61, -7.19, 28.45], [-6.47, -8.34, 28.32], [-4.31, -7.17, 26.51], [-7.23, -6.85, 26.37], [-5.75, -9.7, 26.28], [-10.76, -8.31, 36.47], [-4.31, -4.67, 36.45], [-2.16, -5.88, 36.47], [-8.61, -4.66, 34.58], [-2.85, -4.66, 34.49], [-10.05, -7.1, 34.49], [-10.76, -8.32, 32.48], [-4.3, -4.66, 32.49], [-2.15, -5.88, 32.48], [-8.61, -4.67, 30.69], [-2.85, -4.66, 30.47], [-10.05, -7.11, 30.44], [-10.75, -8.34, 28.32], [-4.31, -4.67, 28.46], [-2.23, -5.93, 28.47], [-8.61, -4.63, 27.18], [-2.82, -4.69, 26.4], [-9.99, -6.85, 26.37], [-6.46, -1.01, 36.47], [-4.31, -9.54, 36.45], [-10.76, -10.75, 36.47], [-8.61, -9.53, 34.58], [-11.46, -9.53, 34.49], [-10.05, -11.96, 34.49], [-6.46, -1.01, 32.48], [-4.3, -9.53, 32.49], [-10.76, -10.75, 32.48], [-8.61, -9.54, 30.48], [-11.46, -9.54, 30.41], [-10.07, -11.95, 30.43], [-6.44, -0.99, 28.36], [-4.31, -9.53, 28.36], [-10.76, -10.75, 28.36], [-8.61, -9.37, 26.33], [-11.48, -9.7, 26.28], [-9.97, -11.83, 26.31]], "largest_force_eV_per_A": 0.022}, "notes_on_the_results": {"warnings": ["The joined cell has rearranged, moving an atom of Zn in ZnTe by 2.2 Å, and another search could end elsewhere.", "The crystals have begun to react or mix, and the values include that. These atoms have lost at least half of their shortest bonds to their own crystal, and are bonded to the other: 1 Zn of ZnTe (from Te to Cu)."]}, "run_times": ["structure search with the learned potential PET-MAD and D3 (162 atoms): 273 s on 16 vCPUs (Intel Xeon).", "r²SCAN+rVV10 potentials and edges of a bulk crystal in our DFT code (2 atoms): 4 s on 16 vCPUs (AMD EPYC).", "HSE06 band edges of a bulk crystal in our DFT code (2 atoms): 26 s on 16 vCPUs (Intel Xeon).", "r²SCAN+rVV10 relaxation of a slab in our DFT code, 5 runs (72 to 162 atoms): 34 to 658 s each on 16 vCPUs (AMD EPYC, Intel Xeon).", "r²SCAN+rVV10 single point of a slab in our DFT code, 2 runs (162 atoms): 302 to 397 s each on 60 vCPUs (AMD EPYC).", "r²SCAN+rVV10 single point of a slab in our DFT code, 3 runs (72 to 90 atoms): 110 to 181 s each on 16 vCPUs (AMD EPYC)."]}